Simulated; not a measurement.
{"series": "Vacancies, alone or with a guest, diffusing along the Σ9 (221)[1-10] symmetric tilt boundary of Si (diamond)", "what_changes": "the moving element or its charge", "about": "These values are gathered from the members' own records, and the series may have further members that aren't given here. A pair of members is compared in the methods that have both. The methods disagree on it if two put it in opposite orders, each by more than any stated margin, and it's otherwise too close to tell if one is within that margin. Signs are counted likewise. A percentage is null where the mean size is within the margin. Agreement between methods doesn't show that they're right.", "quantities": [{"quantity": "migration barrier in the easiest direction, in eV", "methods_and_checks": ["r²SCAN forms and saddles in the DFT code, from a learned potential's search, with the other methods as single points on those structures, scaled to their own lattices. They're at 0 K, with one defect in a small periodic cell. Each migration barrier counts from the lowest state in its own cell, so a boundary that binds the mover can have a higher one than the crystal and still carry more. A migration barrier leaves out the cost of forming the defect. A charged cell has no correction for its images. DD-PBE0 is a dielectric-dependent hybrid, whose share of exact exchange, 0.085, is one over r²SCAN's electronic permittivity of the host. Too few measurements could be compared to pass or fail our migration barriers in semiconductors. The mean error of r²SCAN was 1.39 eV for 5 activation energies of guests in polycrystalline Si, two of them of one guest (51% of their size, with 4 of ours too low). A dopant's measured one includes the cost of forming the defect that carries it, which a migration barrier doesn't. Counted instead from the dopant on its site, as we did only afterwards, As's two values are 30 and 33% too low."], "members": [{"member": "Ge in place of Si, with one Si vacancy, at charge 0", "note": "For Ge in place of Si, with one Si vacancy, at the boundary: the final single point at its lowest form is magnetic, which lowers it by 0.09 eV in r²SCAN, and it wasn't relaxed in that state.", "r²SCAN": 0.88, "HSE06": 0.98, "DD-PBE0": 0.85, "PBEsol": 0.61}, {"member": "As in place of Si, with one Si vacancy, at charge 0", "note": "For As in place of Si, with one Si vacancy, at the boundary: the final single point at its highest point along [1-10] may be in another electronic state than the one that was relaxed, or differ by its mesh. Its largest force is 0.05 eV/Å.", "r²SCAN": 1.43, "HSE06": 1.49, "DD-PBE0": 1.42, "PBEsol": 1.41}, {"member": "Sb in place of Si, with one Si vacancy, at charge 0", "r²SCAN": 1.47, "HSE06": 1.37, "DD-PBE0": 1.3, "PBEsol": 1.18}], "agreement": {"margin": 0.05, "all methods": {"on_each_member's_sign": {"agree": 3, "disagree": 0}, "on_each_pair's_order": {"agree": 2, "disagree": 0, "too_close_to_tell": 1}}, "HSE06 against r²SCAN": {"on_each_member's_sign": {"agree": 3, "disagree": 0}, "on_each_pair's_order": {"agree": 2, "disagree": 0, "too_close_to_tell": 1}, "mean_difference": 0.02, "mean_absolute_difference_as_percent_of_the_mean_size": 6.9, "mean_absolute_difference_in_changes_between_members_as_percent_of_their_mean_size": 33.9}, "DD-PBE0 against r²SCAN": {"on_each_member's_sign": {"agree": 3, "disagree": 0}, "on_each_pair's_order": {"agree": 2, "disagree": 0, "too_close_to_tell": 1}, "mean_difference": -0.07, "mean_absolute_difference_as_percent_of_the_mean_size": 5.6, "mean_absolute_difference_in_changes_between_members_as_percent_of_their_mean_size": 27.1}, "PBEsol against r²SCAN": {"on_each_member's_sign": {"agree": 3, "disagree": 0}, "on_each_pair's_order": {"agree": 2, "disagree": 0, "too_close_to_tell": 1}, "mean_difference": -0.193, "mean_absolute_difference_as_percent_of_the_mean_size": 15.3, "mean_absolute_difference_in_changes_between_members_as_percent_of_their_mean_size": 45.8}}}, {"quantity": "segregation energy of the lowest state, in eV (negative where it's bound)", "methods_and_checks": ["r²SCAN forms and saddles in the DFT code, from a learned potential's search, with the other methods as single points on those structures, scaled to their own lattices. They're at 0 K, with one defect in a small periodic cell. Each migration barrier counts from the lowest state in its own cell, so a boundary that binds the mover can have a higher one than the crystal and still carry more. A migration barrier leaves out the cost of forming the defect. A charged cell has no correction for its images. DD-PBE0 is a dielectric-dependent hybrid, whose share of exact exchange, 0.085, is one over r²SCAN's electronic permittivity of the host. Too few measurements could be compared to pass or fail our migration barriers in semiconductors. The mean error of r²SCAN was 1.39 eV for 5 activation energies of guests in polycrystalline Si, two of them of one guest (51% of their size, with 4 of ours too low). A dopant's measured one includes the cost of forming the defect that carries it, which a migration barrier doesn't. Counted instead from the dopant on its site, as we did only afterwards, As's two values are 30 and 33% too low."], "members": [{"member": "Ge in place of Si, with one Si vacancy, at charge 0", "note": "For Ge in place of Si, with one Si vacancy, at the boundary: the final single point at its lowest form is magnetic, which lowers it by 0.09 eV in r²SCAN, and it wasn't relaxed in that state.", "r²SCAN": -0.57, "HSE06": -0.61, "DD-PBE0": -0.53, "PBEsol": -0.45}, {"member": "As in place of Si, with one Si vacancy, at charge 0", "note": "For As in place of Si, with one Si vacancy, at the boundary: the final single point at its highest point along [1-10] may be in another electronic state than the one that was relaxed, or differ by its mesh. Its largest force is 0.05 eV/Å.", "r²SCAN": -0.52, "HSE06": -0.49, "DD-PBE0": -0.52, "PBEsol": -0.6}, {"member": "Sb in place of Si, with one Si vacancy, at charge 0", "r²SCAN": -0.55, "HSE06": -0.48, "DD-PBE0": -0.49, "PBEsol": -0.56}], "agreement": {"margin": 0.05, "all methods": {"on_each_member's_sign": {"agree": 3, "disagree": 0}, "on_each_pair's_order": {"agree": 0, "disagree": 2, "too_close_to_tell": 1}}, "HSE06 against r²SCAN": {"on_each_member's_sign": {"agree": 3, "disagree": 0}, "on_each_pair's_order": {"agree": 0, "disagree": 0, "too_close_to_tell": 3}, "mean_difference": 0.02, "mean_absolute_difference_as_percent_of_the_mean_size": 8.5, "mean_absolute_difference_in_changes_between_members_as_percent_of_their_mean_size": null}, "DD-PBE0 against r²SCAN": {"on_each_member's_sign": {"agree": 3, "disagree": 0}, "on_each_pair's_order": {"agree": 0, "disagree": 0, "too_close_to_tell": 3}, "mean_difference": 0.0333, "mean_absolute_difference_as_percent_of_the_mean_size": 6.1, "mean_absolute_difference_in_changes_between_members_as_percent_of_their_mean_size": null}, "PBEsol against r²SCAN": {"on_each_member's_sign": {"agree": 3, "disagree": 0}, "on_each_pair's_order": {"agree": 0, "disagree": 0, "too_close_to_tell": 3}, "mean_difference": 0.01, "mean_absolute_difference_as_percent_of_the_mean_size": 12.8, "mean_absolute_difference_in_changes_between_members_as_percent_of_their_mean_size": null}}}, {"quantity": "migration barrier in the easiest direction less the perfect crystal's, in eV", "methods_and_checks": ["r²SCAN forms and saddles in the DFT code, from a learned potential's search, with the other methods as single points on those structures, scaled to their own lattices. They're at 0 K, with one defect in a small periodic cell. Each migration barrier counts from the lowest state in its own cell, so a boundary that binds the mover can have a higher one than the crystal and still carry more. A migration barrier leaves out the cost of forming the defect. A charged cell has no correction for its images. DD-PBE0 is a dielectric-dependent hybrid, whose share of exact exchange, 0.085, is one over r²SCAN's electronic permittivity of the host. Too few measurements could be compared to pass or fail our migration barriers in semiconductors. The mean error of r²SCAN was 1.39 eV for 5 activation energies of guests in polycrystalline Si, two of them of one guest (51% of their size, with 4 of ours too low). A dopant's measured one includes the cost of forming the defect that carries it, which a migration barrier doesn't. Counted instead from the dopant on its site, as we did only afterwards, As's two values are 30 and 33% too low."], "members": [{"member": "Ge in place of Si, with one Si vacancy, at charge 0", "note": "For Ge in place of Si, with one Si vacancy, at the boundary: the final single point at its lowest form is magnetic, which lowers it by 0.09 eV in r²SCAN, and it wasn't relaxed in that state.", "r²SCAN": 0.36, "HSE06": 0.37, "DD-PBE0": 0.28, "PBEsol": 0.26}, {"member": "As in place of Si, with one Si vacancy, at charge 0", "note": "For As in place of Si, with one Si vacancy, at the boundary: the final single point at its highest point along [1-10] may be in another electronic state than the one that was relaxed, or differ by its mesh. Its largest force is 0.05 eV/Å.", "r²SCAN": 0.29, "HSE06": 0.32, "DD-PBE0": 0.31, "PBEsol": 0.45}, {"member": "Sb in place of Si, with one Si vacancy, at charge 0", "r²SCAN": 0.24, "HSE06": 0.13, "DD-PBE0": 0.15, "PBEsol": 0.29}], "agreement": {"margin": 0.05, "all methods": {"on_each_member's_sign": {"agree": 3, "disagree": 0}, "on_each_pair's_order": {"agree": 0, "disagree": 1, "too_close_to_tell": 2}}, "HSE06 against r²SCAN": {"on_each_member's_sign": {"agree": 3, "disagree": 0}, "on_each_pair's_order": {"agree": 1, "disagree": 0, "too_close_to_tell": 2}, "mean_difference": -0.0233, "mean_absolute_difference_as_percent_of_the_mean_size": 16.9, "mean_absolute_difference_in_changes_between_members_as_percent_of_their_mean_size": 116.7}, "DD-PBE0 against r²SCAN": {"on_each_member's_sign": {"agree": 3, "disagree": 0}, "on_each_pair's_order": {"agree": 1, "disagree": 0, "too_close_to_tell": 2}, "mean_difference": -0.05, "mean_absolute_difference_as_percent_of_the_mean_size": 21.3, "mean_absolute_difference_in_changes_between_members_as_percent_of_their_mean_size": 91.7}, "PBEsol against r²SCAN": {"on_each_member's_sign": {"agree": 3, "disagree": 0}, "on_each_pair's_order": {"agree": 0, "disagree": 1, "too_close_to_tell": 2}, "mean_difference": 0.0367, "mean_absolute_difference_as_percent_of_the_mean_size": 34.8, "mean_absolute_difference_in_changes_between_members_as_percent_of_their_mean_size": 216.7}}}, {"quantity": "activation energy of that mover's dilute flux in the easiest direction less the perfect crystal's, in eV (with the segregation energy counted)", "methods_and_checks": ["r²SCAN forms and saddles in the DFT code, from a learned potential's search, with the other methods as single points on those structures, scaled to their own lattices. They're at 0 K, with one defect in a small periodic cell. Each migration barrier counts from the lowest state in its own cell, so a boundary that binds the mover can have a higher one than the crystal and still carry more. A migration barrier leaves out the cost of forming the defect. A charged cell has no correction for its images. DD-PBE0 is a dielectric-dependent hybrid, whose share of exact exchange, 0.085, is one over r²SCAN's electronic permittivity of the host. Too few measurements could be compared to pass or fail our migration barriers in semiconductors. The mean error of r²SCAN was 1.39 eV for 5 activation energies of guests in polycrystalline Si, two of them of one guest (51% of their size, with 4 of ours too low). A dopant's measured one includes the cost of forming the defect that carries it, which a migration barrier doesn't. Counted instead from the dopant on its site, as we did only afterwards, As's two values are 30 and 33% too low."], "members": [{"member": "Ge in place of Si, with one Si vacancy, at charge 0", "note": "For Ge in place of Si, with one Si vacancy, at the boundary: the final single point at its lowest form is magnetic, which lowers it by 0.09 eV in r²SCAN, and it wasn't relaxed in that state.", "r²SCAN": -0.21, "HSE06": -0.24, "DD-PBE0": -0.25, "PBEsol": -0.18}, {"member": "As in place of Si, with one Si vacancy, at charge 0", "note": "For As in place of Si, with one Si vacancy, at the boundary: the final single point at its highest point along [1-10] may be in another electronic state than the one that was relaxed, or differ by its mesh. Its largest force is 0.05 eV/Å.", "r²SCAN": -0.23, "HSE06": -0.18, "DD-PBE0": -0.21, "PBEsol": -0.15}, {"member": "Sb in place of Si, with one Si vacancy, at charge 0", "r²SCAN": -0.31, "HSE06": -0.35, "DD-PBE0": -0.34, "PBEsol": -0.27}], "agreement": {"margin": 0.05, "all methods": {"on_each_member's_sign": {"agree": 3, "disagree": 0}, "on_each_pair's_order": {"agree": 2, "disagree": 0, "too_close_to_tell": 1}}, "HSE06 against r²SCAN": {"on_each_member's_sign": {"agree": 3, "disagree": 0}, "on_each_pair's_order": {"agree": 2, "disagree": 0, "too_close_to_tell": 1}, "mean_difference": -0.00667, "mean_absolute_difference_as_percent_of_the_mean_size": 16.0, "mean_absolute_difference_in_changes_between_members_as_percent_of_their_mean_size": 90.0}, "DD-PBE0 against r²SCAN": {"on_each_member's_sign": {"agree": 3, "disagree": 0}, "on_each_pair's_order": {"agree": 2, "disagree": 0, "too_close_to_tell": 1}, "mean_difference": -0.0167, "mean_absolute_difference_as_percent_of_the_mean_size": 12.0, "mean_absolute_difference_in_changes_between_members_as_percent_of_their_mean_size": 60.0}, "PBEsol against r²SCAN": {"on_each_member's_sign": {"agree": 3, "disagree": 0}, "on_each_pair's_order": {"agree": 2, "disagree": 0, "too_close_to_tell": 1}, "mean_difference": 0.05, "mean_absolute_difference_as_percent_of_the_mean_size": 20.0, "mean_absolute_difference_in_changes_between_members_as_percent_of_their_mean_size": 50.0}}}]}